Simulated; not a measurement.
{"series": "Selective deposition: each precursor on a layer of toluidine [p-toluidine] on bare Ru(0001)", "what_changes": "the precursor", "about": "These values are gathered from the members' own records, and the series may have further members that aren't given here. A pair of members is compared in the methods that have both. The methods disagree on it if two put it in opposite orders, each by more than any stated margin, and it's otherwise too close to tell if one is within that margin. Signs are counted likewise. A percentage is null where the mean size is within the margin. Agreement between methods doesn't show that they're right.", "quantities": [{"quantity": "the whole precursor's adsorption energy on the full layer, in eV", "methods_and_checks": ["Plane-wave PAW DFT on slabs in the DFT code. Learned potentials proposed the structures, r²SCAN+rVV10 converged them, and any other method is a single point on those. Energies have no zero-point terms. Each member has the fastest of its searched reactions, by transition-state theory at 250 °C and 10 Pa, so the sort can change along the series. A product can fall back until its by-product leaves, or until a further step uses it up, which is assumed to take a second. An H atom that splits off an arriving molecule on a metal is assumed not to return. The layer is one packing in a small periodic cell, on an ideal slab, and a missing molecule repeats in every cell. A real layer has a range of gaps, and boundaries and dirt, and can spread aside to make room. A co-reactant can also change it, as by hydrolysing a silane's remaining ligands. So these numbers don't say whether a real film grows. No barrier in a layer has been checked against a measurement. Forty cases on layers were searched again, from another seed and with twice the effort. In r²SCAN+rVV10, 76 bound states moved by 0.06 eV on average (5% of the binding), and three were lower by 0.2 to 0.9 eV. 126 reactions' tops moved by 0.15 eV (13% of their mean distance from the gas's level): 12 were lower by 0.2 to 1.3 eV, and 14 higher by 0.2 to 1.0. So the fastest rate at 250 °C moved over a hundredfold on 17 of 75 faces. Both searches share their potentials and their rules for sites, and can miss the same path. These are calculated steps on ideal slabs, and no forecast of whether or where a film grows, even where the methods agree. A rule that we built on such steps called 22 of 50 published cases of selective deposition rightly (44%), where always saying “no selectivity” gets 25."], "members": [{"member": "Hf(NMe₂)₄ [tetrakis(dimethylamido)hafnium]", "r²SCAN+rVV10": -0.88, "rev-vdW-DF2": -0.72, "optB88-vdW": -1.01}, {"member": "HfCl₄ [hafnium tetrachloride]", "r²SCAN+rVV10": -1.13, "rev-vdW-DF2": -0.87, "optB88-vdW": -1.07}, {"member": "Ru(EtCp)₂ [bis(ethylcyclopentadienyl)ruthenium]", "r²SCAN+rVV10": -0.88, "rev-vdW-DF2": -0.75, "optB88-vdW": -1.02}, {"member": "Ru(tmm)(CO)₃ [tricarbonyl(trimethylenemethane)ruthenium]", "note": "It binds more strongly beyond a barrier to its entry.", "r²SCAN+rVV10": -0.6, "rev-vdW-DF2": -0.43, "optB88-vdW": -0.63}], "agreement": {"margin": 0.1, "all methods": {"on_each_member's_sign": {"agree": 4, "disagree": 0}, "on_each_pair's_order": {"agree": 3, "disagree": 0, "too_close_to_tell": 3}}, "rev-vdW-DF2 against r²SCAN+rVV10": {"on_each_member's_sign": {"agree": 4, "disagree": 0}, "on_each_pair's_order": {"agree": 5, "disagree": 0, "too_close_to_tell": 1}, "mean_difference": 0.18, "mean_absolute_difference_as_percent_of_the_mean_size": 20.6, "mean_absolute_difference_in_changes_between_members_as_percent_of_their_mean_size": 25.2}, "optB88-vdW against r²SCAN+rVV10": {"on_each_member's_sign": {"agree": 4, "disagree": 0}, "on_each_pair's_order": {"agree": 3, "disagree": 0, "too_close_to_tell": 3}, "mean_difference": -0.06, "mean_absolute_difference_as_percent_of_the_mean_size": 10.3, "mean_absolute_difference_in_changes_between_members_as_percent_of_their_mean_size": 44.0}}}, {"quantity": "the energy of the fastest reaction's top on the full layer, from the reactants, in eV", "methods_and_checks": ["Plane-wave PAW DFT on slabs in the DFT code. Learned potentials proposed the structures, r²SCAN+rVV10 converged them, and any other method is a single point on those. Energies have no zero-point terms. Each member has the fastest of its searched reactions, by transition-state theory at 250 °C and 10 Pa, so the sort can change along the series. A product can fall back until its by-product leaves, or until a further step uses it up, which is assumed to take a second. An H atom that splits off an arriving molecule on a metal is assumed not to return. The layer is one packing in a small periodic cell, on an ideal slab, and a missing molecule repeats in every cell. A real layer has a range of gaps, and boundaries and dirt, and can spread aside to make room. A co-reactant can also change it, as by hydrolysing a silane's remaining ligands. So these numbers don't say whether a real film grows. No barrier in a layer has been checked against a measurement. Forty cases on layers were searched again, from another seed and with twice the effort. In r²SCAN+rVV10, 76 bound states moved by 0.06 eV on average (5% of the binding), and three were lower by 0.2 to 0.9 eV. 126 reactions' tops moved by 0.15 eV (13% of their mean distance from the gas's level): 12 were lower by 0.2 to 1.3 eV, and 14 higher by 0.2 to 1.0. So the fastest rate at 250 °C moved over a hundredfold on 17 of 75 faces. Both searches share their potentials and their rules for sites, and can miss the same path. These are calculated steps on ideal slabs, and no forecast of whether or where a film grows, even where the methods agree. A rule that we built on such steps called 22 of 50 published cases of selective deposition rightly (44%), where always saying “no selectivity” gets 25."], "members": [{"member": "Hf(NMe₂)₄ [tetrakis(dimethylamido)hafnium]", "note": "[C₇H₇N]H* + Hf(NMe₂)₄ → [C₇H₇N]Hf(NMe₂)₃* + HNMe₂, where the inhibitor's group is in square brackets. ", "r²SCAN+rVV10": 0.07, "rev-vdW-DF2": 0.19, "optB88-vdW": -0.04}, {"member": "HfCl₄ [hafnium tetrachloride]", "note": "HfCl₄ → HfCl₃* + Cl*. Somewhere on its path inhibitors have moved across the face, with no barrier calculated for that.", "r²SCAN+rVV10": -1.02, "rev-vdW-DF2": -0.82, "optB88-vdW": -1.1}, {"member": "Ru(EtCp)₂ [bis(ethylcyclopentadienyl)ruthenium]", "note": "Ru(EtCp)₂ → C₁₄H₁₇Ru* + H*, by C–H scission.", "r²SCAN+rVV10": 0.8, "rev-vdW-DF2": 1.08, "optB88-vdW": 0.94}, {"member": "Ru(tmm)(CO)₃ [tricarbonyl(trimethylenemethane)ruthenium]", "note": "Ru(tmm)(CO)₃ → C₇H₅O₃Ru* + H*, by C–H scission. Somewhere on its path inhibitors have moved across the face, with no barrier calculated for that.", "r²SCAN+rVV10": 0.73, "rev-vdW-DF2": 0.97, "optB88-vdW": 0.97}], "agreement": {"margin": 0.1, "all methods": {"on_each_member's_sign": {"agree": 3, "disagree": 0, "too_close_to_tell": 1}, "on_each_pair's_order": {"agree": 5, "disagree": 0, "too_close_to_tell": 1}}, "rev-vdW-DF2 against r²SCAN+rVV10": {"on_each_member's_sign": {"agree": 3, "disagree": 0, "too_close_to_tell": 1}, "on_each_pair's_order": {"agree": 5, "disagree": 0, "too_close_to_tell": 1}, "mean_difference": 0.21, "mean_absolute_difference_as_percent_of_the_mean_size": 32.1, "mean_absolute_difference_in_changes_between_members_as_percent_of_their_mean_size": 8.5}, "optB88-vdW against r²SCAN+rVV10": {"on_each_member's_sign": {"agree": 3, "disagree": 0, "too_close_to_tell": 1}, "on_each_pair's_order": {"agree": 5, "disagree": 0, "too_close_to_tell": 1}, "mean_difference": 0.0475, "mean_absolute_difference_as_percent_of_the_mean_size": 21.8, "mean_absolute_difference_in_changes_between_members_as_percent_of_their_mean_size": 20.8}}}, {"quantity": "the whole precursor's adsorption energy on the layer with one molecule missing, in eV", "methods_and_checks": ["Plane-wave PAW DFT on slabs in the DFT code. Learned potentials proposed the structures, r²SCAN+rVV10 converged them, and any other method is a single point on those. Energies have no zero-point terms. Each member has the fastest of its searched reactions, by transition-state theory at 250 °C and 10 Pa, so the sort can change along the series. A product can fall back until its by-product leaves, or until a further step uses it up, which is assumed to take a second. An H atom that splits off an arriving molecule on a metal is assumed not to return. The layer is one packing in a small periodic cell, on an ideal slab, and a missing molecule repeats in every cell. A real layer has a range of gaps, and boundaries and dirt, and can spread aside to make room. A co-reactant can also change it, as by hydrolysing a silane's remaining ligands. So these numbers don't say whether a real film grows. No barrier in a layer has been checked against a measurement. Forty cases on layers were searched again, from another seed and with twice the effort. In r²SCAN+rVV10, 76 bound states moved by 0.06 eV on average (5% of the binding), and three were lower by 0.2 to 0.9 eV. 126 reactions' tops moved by 0.15 eV (13% of their mean distance from the gas's level): 12 were lower by 0.2 to 1.3 eV, and 14 higher by 0.2 to 1.0. So the fastest rate at 250 °C moved over a hundredfold on 17 of 75 faces. Both searches share their potentials and their rules for sites, and can miss the same path. These are calculated steps on ideal slabs, and no forecast of whether or where a film grows, even where the methods agree. A rule that we built on such steps called 22 of 50 published cases of selective deposition rightly (44%), where always saying “no selectivity” gets 25."], "members": [{"member": "Hf(NMe₂)₄ [tetrakis(dimethylamido)hafnium]", "r²SCAN+rVV10": -2.41, "rev-vdW-DF2": -1.79, "optB88-vdW": -1.92}, {"member": "HfCl₄ [hafnium tetrachloride]", "r²SCAN+rVV10": -3.1, "rev-vdW-DF2": -2.63, "optB88-vdW": -2.64}, {"member": "Ru(EtCp)₂ [bis(ethylcyclopentadienyl)ruthenium]", "r²SCAN+rVV10": -2.36, "rev-vdW-DF2": -1.95, "optB88-vdW": -1.93}, {"member": "Ru(tmm)(CO)₃ [tricarbonyl(trimethylenemethane)ruthenium]", "r²SCAN+rVV10": -4.01, "rev-vdW-DF2": -3.39, "optB88-vdW": -3.2}], "agreement": {"margin": 0.1, "all methods": {"on_each_member's_sign": {"agree": 4, "disagree": 0}, "on_each_pair's_order": {"agree": 5, "disagree": 0, "too_close_to_tell": 1}}, "rev-vdW-DF2 against r²SCAN+rVV10": {"on_each_member's_sign": {"agree": 4, "disagree": 0}, "on_each_pair's_order": {"agree": 5, "disagree": 0, "too_close_to_tell": 1}, "mean_difference": 0.53, "mean_absolute_difference_as_percent_of_the_mean_size": 17.8, "mean_absolute_difference_in_changes_between_members_as_percent_of_their_mean_size": 13.8}, "optB88-vdW against r²SCAN+rVV10": {"on_each_member's_sign": {"agree": 4, "disagree": 0}, "on_each_pair's_order": {"agree": 5, "disagree": 0, "too_close_to_tell": 1}, "mean_difference": 0.547, "mean_absolute_difference_as_percent_of_the_mean_size": 18.4, "mean_absolute_difference_in_changes_between_members_as_percent_of_their_mean_size": 20.7}}}, {"quantity": "the energy of the fastest reaction's top on the layer with one molecule missing, from the reactants, in eV", "methods_and_checks": ["Plane-wave PAW DFT on slabs in the DFT code. Learned potentials proposed the structures, r²SCAN+rVV10 converged them, and any other method is a single point on those. Energies have no zero-point terms. Each member has the fastest of its searched reactions, by transition-state theory at 250 °C and 10 Pa, so the sort can change along the series. A product can fall back until its by-product leaves, or until a further step uses it up, which is assumed to take a second. An H atom that splits off an arriving molecule on a metal is assumed not to return. The layer is one packing in a small periodic cell, on an ideal slab, and a missing molecule repeats in every cell. A real layer has a range of gaps, and boundaries and dirt, and can spread aside to make room. A co-reactant can also change it, as by hydrolysing a silane's remaining ligands. So these numbers don't say whether a real film grows. No barrier in a layer has been checked against a measurement. Forty cases on layers were searched again, from another seed and with twice the effort. In r²SCAN+rVV10, 76 bound states moved by 0.06 eV on average (5% of the binding), and three were lower by 0.2 to 0.9 eV. 126 reactions' tops moved by 0.15 eV (13% of their mean distance from the gas's level): 12 were lower by 0.2 to 1.3 eV, and 14 higher by 0.2 to 1.0. So the fastest rate at 250 °C moved over a hundredfold on 17 of 75 faces. Both searches share their potentials and their rules for sites, and can miss the same path. These are calculated steps on ideal slabs, and no forecast of whether or where a film grows, even where the methods agree. A rule that we built on such steps called 22 of 50 published cases of selective deposition rightly (44%), where always saying “no selectivity” gets 25."], "members": [{"member": "Hf(NMe₂)₄ [tetrakis(dimethylamido)hafnium]", "note": "Hf(NMe₂)₄ → C₈H₂₃HfN₄* + H*, by C–H scission.", "r²SCAN+rVV10": -2.12, "rev-vdW-DF2": -1.53, "optB88-vdW": -1.58}, {"member": "HfCl₄ [hafnium tetrachloride]", "note": "HfCl₄ → its products* (Hf–Cl parted). It's taken to have no barrier, which DFT didn't test."}, {"member": "Ru(EtCp)₂ [bis(ethylcyclopentadienyl)ruthenium]", "note": "Ru(EtCp)₂ → C₁₄H₁₇Ru* + H*, by C–H scission.", "r²SCAN+rVV10": -1.24, "rev-vdW-DF2": -0.86, "optB88-vdW": -0.78}, {"member": "Ru(tmm)(CO)₃ [tricarbonyl(trimethylenemethane)ruthenium]", "note": "Ru(tmm)(CO)₃ → Ru(tmm)(CO)₂* + CO*.", "r²SCAN+rVV10": -3.42, "rev-vdW-DF2": -2.87, "optB88-vdW": -2.73}], "agreement": {"margin": 0.1, "all methods": {"on_each_member's_sign": {"agree": 3, "disagree": 0}, "on_each_pair's_order": {"agree": 3, "disagree": 0}}, "rev-vdW-DF2 against r²SCAN+rVV10": {"on_each_member's_sign": {"agree": 3, "disagree": 0}, "on_each_pair's_order": {"agree": 3, "disagree": 0}, "mean_difference": 0.507, "mean_absolute_difference_as_percent_of_the_mean_size": 22.4, "mean_absolute_difference_in_changes_between_members_as_percent_of_their_mean_size": 9.6}, "optB88-vdW against r²SCAN+rVV10": {"on_each_member's_sign": {"agree": 3, "disagree": 0}, "on_each_pair's_order": {"agree": 3, "disagree": 0}, "mean_difference": 0.563, "mean_absolute_difference_as_percent_of_the_mean_size": 24.9, "mean_absolute_difference_in_changes_between_members_as_percent_of_their_mean_size": 10.6}}}]}